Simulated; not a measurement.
{"formula": "Rb7Cu3O8", "space_group": "P1", "property": "Bader charges", "method": {"name": "r²SCAN, with Bader's analysis of the density", "program": "our DFT code", "known_error": "In our tests on over 100 crystals, our DFT code's and VASP's mean charges of an element differed by 0.01 e in the median, and by about 0.3 e at most, in perchlorates, where our DFT code's match a calculation with all the electrons."}, "notes": ["Sites are numbered by element in the order of the structure's list, and are given only where an element's atoms differ by 0.05 e or more.", "A Bader charge is not an oxidation state: in a salt it's usually smaller, and in an alloy it also counts how the atoms share the space.", "Our own script averages the atoms' charges, and gives any maximum of the density on a bond between two like atoms of a non-metal or metalloid to those atoms.", "The remaining notes are on the crystal's structure and ground state.", "In our tests on oxides and fluorides of Cu or Ag that is beyond divalent, the gap in r²SCAN was typically 45 to 65% narrower than HSE06's, which may itself be too wide."], "values": {"mean_charges_e": {"Rb": 0.82, "Cu": 1.15, "O": -1.15}, "charges_of_unlike_sites_e": {"O1": -1.1, "O2": -1.1, "O3": -1.1, "O4": -1.1, "O5": -1.21, "O6": -1.21, "O7": -1.2, "O8": -1.2}, "mean_basin_volumes_Å3": {"Rb": 25.5, "Cu": 13.1, "O": 16.3}}, "structure": {"cell": {"a": 6.325, "b": 6.951, "c": 8.694, "alpha": 71.08, "beta": 76.36, "gamma": 83.79}, "sites": [["Rb", "1a", 0, 0, 0], ["Rb", "1a", 0.0068, 0.0351, 0.5705], ["Rb", "1a", 0.3293, 0.5094, 0.0625], ["Rb", "1a", 0.522, 0.8214, 0.2247], ["Rb", "1a", 0.5314, 0.7552, 0.6375], ["Rb", "1a", 0.6608, 0.25, 0.3218], ["Rb", "1a", 0.8855, 0.5433, 0.8954], ["Cu", "1a", 0.0173, 0.6335, 0.3788], ["Cu", "1a", 0.2644, 0.3937, 0.6048], ["Cu", "1a", 0.5053, 0.1536, 0.8369], ["O", "1a", 0.1303, 0.6473, 0.5581], ["O", "1a", 0.2128, 0.405, 0.4034], ["O", "1a", 0.3153, 0.3856, 0.8049], ["O", "1a", 0.3962, 0.1382, 0.6557], ["O", "1a", 0.6067, 0.2105, 0.9962], ["O", "1a", 0.6463, 0.9059, 0.8688], ["O", "1a", 0.8679, 0.8746, 0.3567], ["O", "1a", 0.9176, 0.5866, 0.2146]], "relaxed_in": "r²SCAN", "starting_structure": "a guess, made by putting other elements into another crystal's structure, and relaxing or resizing it with learned potentials"}, "ground_state": {"method": "r²SCAN", "program": "our DFT code", "energy_above_hull_meV_per_atom": 8, "magnetic_order": "none"}, "run_times": {"this_property": ["Our DFT code, r²SCAN single point with Bader charges (18 atoms, 120 k-points): 18 s on 16 vCPUs (AMD EPYC)."]}}